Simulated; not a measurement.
{"material": "P4mm PbTiO₃(100) on F-43m TbNiSb(100)", "family": "junctions of semiconductors and insulators", "design": {"substrate": "TbNiSb", "film": "PbTiO3", "fit": 1}, "method": "One abrupt interface between two stoichiometric slabs in vacuum, at 0 K, with the film strained to the substrate. Indices are on the axes of each space group's standard setting. Each crystal was relaxed beforehand in r²SCAN+rVV10 in VASP. The learned potential PET-MAD ranked its faces and endings, and with D3 chose the arrangement, and but for magnetic metals and some other magnets set the film's thinning and inner displacements and each slab's far face, which DFT holds as they are. r²SCAN+rVV10 in our DFT code (PAW, 480 eV, dipole correction) relaxed up to 6 Å on each side of the interface, and the same atoms of each slab alone, for up to three pairs of endings. The values are those of the pair with the highest work of separation less the cost of its two cuts, which is the potential's less what the bare slabs gain in DFT. Band edges are those of the unstrained bulk crystals in HSE06, plus any spin–orbit shift from r²SCAN in VASP, lined up by the atoms' potentials in each slab's middle, and followed to the interface along any field there.", "check_against_measurements": {"summary": "The valence offsets were compared with published measurements on 103 pairs, whatever face was measured, and the conduction offsets on 40, many of them derived from measured gaps. They were 0.91 and 0.93 eV off (root mean square). Half of the valence offsets were within 0.38 eV, but 19 missed by over 1 eV, and the worst by 3.9 eV. Sorted afterwards, those with a face that is said to be made neutral by a partly filled plane, or with a warning of a field, did no better than predicting no change, and those with a gap of over 6 eV were about 1.2 eV off. The work and the dipole are unchecked. About a fifth of the library was added after this comparison: most of its magnets, ordered alloys and semimetals, every crystal of over 24 atoms, and those with Pr, Nd or a noble gas.", "properties": {"valence offset": {"bar": "missed, with a mean error in a change of 0.92 eV, against a bar of 0.35 and 1.76 for predicting no change", "least_change_taken_as_resolved": "0.95 eV"}, "conduction offset": {"bar": "missed, with a mean error in a change of 0.70 eV, against a bar of 0.35 and 1.42 for predicting no change", "least_change_taken_as_resolved": "0.95 eV"}}}, "known_limit": "Where our DFT code holds a lanthanide's 4f shell in the core, it uses pslibrary's PAW files with an added f projector. That projector was set by agreement with VASP, so a repeat in VASP isn't wholly independent.", "warnings": ["The 4f electrons of Tb are held in the core, as for a trivalent atom, by pslibrary's PAW files with an added f projector that was set by agreement with VASP.", "Nothing tests how far the two crystals would react in time, or whether this interface could be grown. Other faces, endings or oxygen contents can give very different values."], "caution": "Some of these results are doubtful; see the notes after them.", "substrate": {"formula": "TbNiSb", "space_group": "F-43m", "lattice_lengths_A": [6.316, 6.316, 6.316], "face": "(100)", "cells_in_the_ending": 2, "outer_planes_before_relaxing": "Ni, Tb₂Sb₂ at 1.6 Å", "on_the_relaxed_bare_face": "each element's outermost atom lies at a depth of 0.0 Å for Ni, 1.1 Å for Sb and 1.1 Å for Tb", "hse06_gap_eV": 0.45, "r2scan_rvv10_gap_without_spin_orbit_coupling_eV": 0.43, "spin_orbit_coupling_included": true, "bare_ionisation_energy_eV": 3.89, "bare_electron_affinity_eV": 3.45}, "film": {"formula": "PbTiO3", "space_group": "P4mm", "lattice_lengths_A": [3.895, 3.895, 4.133], "face": "(100)", "cells_in_the_ending": 1, "outer_planes_before_relaxing": "TiO₂, PbO at 1.9 Å", "on_the_relaxed_bare_face": "each element's outermost atom lies at a depth of 0.0 Å for O, 0.2 Å for Ti and 1.7 Å for Pb", "note": "The lattice lengths are the unstrained crystal's, and the bare levels the strained film's.", "hse06_gap_eV": 2.86, "r2scan_rvv10_gap_without_spin_orbit_coupling_eV": 2.0, "spin_orbit_coupling_included": true, "bare_ionisation_energy_eV": 6.23, "bare_electron_affinity_eV": 3.37}, "fit": "5 cells of PbTiO₃(100) on 4 of TbNiSb(100), with [012] along [01-1], in 79.8 Å² and 209 atoms; the film is strained by +2.5% and −3.4% in the plane and +0.4% along its normal", "values": {"valence_offset_eV": -2.53, "conduction_offset_eV": -0.12, "work_of_separation_J_per_m2": 1.61, "shortest_distance_across_A": 1.83, "interface_dipole_eV": -0.2, "alignment": "between types I and II, as the two conduction edges are nearly level"}, "standard_errors": {"valence_offset_eV": 0.2, "conduction_offset_eV": 0.2, "interface_dipole_eV": 0.2}, "definitions": {"valence_offset_eV": "The film's valence edge less the substrate's.", "conduction_offset_eV": "The film's conduction edge less the substrate's.", "work_of_separation_J_per_m2": "The energy to part the interface into two relaxed slabs, with the film still strained.", "shortest_distance_across_A": "The shortest distance between an atom of the substrate and one of the film.", "interface_dipole_eV": "How far joining raises the film's levels against the substrate's, from where a common vacuum level puts them.", "standard_errors": "Rough allowances for tied endings, a field in a slab, charge in r²SCAN's bands or a semimetal's gap on the k-mesh. They aren't statistical, and leave out the method's own error."}, "search": ["the learned potential PET-MAD, with D3's dispersion, relaxed 32 placings of 2 pairs of endings, and has a work of separation of 1.59 J/m² for this one", "TbNiSb(100) is made neutral by a partly filled outer plane, and ends, before relaxing and in 2 cells of its face, in Ni, Tb₂Sb₂ at 1.6 Å", "PbTiO₃ ends, before relaxing and in one cell of its face, in TiO₂, PbO at 1.9 Å", "the potential has no spin, and was given Y in place of Tb"], "other_endings": ["in the same DFT with PbTiO₃ ending in PbO, TiO₂ at 1.9 Å, which ranks 0.67 J/m² behind: valence offset −2.31 eV, conduction offset +0.10 eV, dipole −0.96 eV and work of separation 0.96 J/m², with a bare ionisation energy of 5.24 eV for PbTiO₃ and O–Ni nearest across (its joined cell's furthest atom, of Tb, moved 0.59 Å; less sure, for a field in a slab)"], "bonding": "shortest distance across 1.83 Å (O–Ni, the film's atom first); contacts within 1.17 times their covalent radii and 0.7 Å of both atoms' shortest: O–Ni 2.5 per nm² at 1.83–1.86 Å, O–Tb 6.3 per nm² at 2.27–2.76 Å, Ti–Ni 1.3 per nm² at 2.56 Å, Ti–Sb 2.5 per nm² at 2.89–3.23 Å", "structure": {"cell_A": [[0.0, 8.932, 0.0], [-8.932, 0.0, 0.0], [0.0, 0.0, 53.76]], "symbols": "Ni Tb Sb Tb Sb Ni Ni Tb Sb Tb Sb Ni Ni Tb Sb Tb Sb Ni Ni Tb Sb Tb Sb Ni Ni Tb Sb Tb Sb Ni Ni Tb Sb Tb Sb Ni Ni Tb Sb Tb Sb Ni Ni Tb Sb Tb Sb Ni Ni Tb Sb Tb Sb Ni Ni Tb Sb Tb Sb Ni Ni Tb Sb Tb Sb Ni Ni Tb Sb Tb Sb Ni Ni Tb Sb Tb Sb Ni Ni Tb Sb Tb Sb Ni Pb O Ti O O Pb O Ti O O Pb O Ti O O Pb O Ti O O Pb O Ti O O Pb O Ti O O Pb O Ti O O Pb O Ti O O Pb O Ti O O Pb O Ti O O Pb O Ti O O Pb O Ti O O Pb O Ti O O Pb O Ti O O Pb O Ti O O Pb O Ti O O Pb O Ti O O Pb O Ti O O Pb O Ti O O Pb O Ti O O Pb O Ti O O Pb O Ti O O Pb O Ti O O Pb O Ti O O Pb O Ti O O", "substrate_atoms": 84, "positions_from_the_learned_potential_A": [[-2.23, 4.47, 6.64], [-0.09, 0.0, 7.82], [-2.24, 2.24, 7.77], [-8.85, 4.47, 7.82], [-6.7, 2.23, 7.77], [-8.93, 6.7, 9.39], [-0.0, 2.24, 9.39], [-2.23, 6.69, 10.95], [-8.93, 4.47, 10.95], [-2.24, 2.24, 10.95], [-0.01, 0.0, 10.95], [-2.23, 4.47, 12.52], [-6.7, 4.47, 12.52], [-0.0, 0.0, 14.1], [-2.23, 2.23, 14.1], [0.0, 4.47, 14.1], [-2.23, 6.7, 14.1], [0.0, 6.7, 15.68], [0.0, 2.23, 15.68], [-6.7, 2.23, 17.25], [0.0, 4.47, 17.25], [-2.23, 2.23, 17.25], [0.0, 0.0, 17.25], [-2.23, 4.47, 18.83], [-6.7, 4.47, 18.83], [-0.0, 0.0, 20.41], [-2.23, 2.23, 20.41], [0.0, 4.47, 20.41], [-6.7, 2.23, 20.41], [-8.93, 6.7, 21.99], [-8.93, 2.23, 21.99], [-6.71, 2.22, 23.54], [-0.0, 4.49, 23.59], [-6.69, 6.7, 23.5], [-0.01, 8.91, 23.65], [-2.19, 4.49, 25.1], [-6.68, 4.44, 25.12], [-0.09, 8.62, 27.2], [-2.12, 2.32, 26.6], [-8.78, 4.69, 26.89], [-6.86, 2.14, 26.64], [-0.09, 2.32, 28.03], [-6.7, 0.0, 6.64], [-4.55, 4.47, 7.82], [-6.7, 6.71, 7.77], [-4.38, 0.0, 7.82], [-2.24, 6.69, 7.77], [-4.47, 2.24, 9.39], [-4.47, 6.7, 9.39], [-6.7, 2.23, 10.95], [-4.46, 8.93, 10.95], [-6.7, 6.71, 10.95], [-4.48, 4.47, 10.95], [-6.7, 0.0, 12.52], [-2.23, 0.0, 12.52], [-4.47, 4.47, 14.1], [-6.7, 6.7, 14.1], [-4.47, 0.0, 14.1], [-6.7, 2.23, 14.1], [-4.47, 2.23, 15.68], [-4.47, 6.7, 15.68], [-2.23, 6.7, 17.25], [-4.47, 0.0, 17.25], [-6.7, 6.7, 17.25], [-4.47, 4.47, 17.25], [-6.7, 0.0, 18.83], [-2.23, 0.0, 18.83], [-4.47, 4.47, 20.41], [-6.7, 6.7, 20.41], [-4.47, 0.0, 20.41], [-2.23, 6.7, 20.41], [-4.47, 2.23, 21.99], [-4.47, 6.7, 21.99], [-2.24, 6.73, 23.53], [-4.48, 0.02, 23.63], [-2.22, 2.23, 23.53], [-4.45, 4.44, 23.6], [-6.73, 8.92, 25.17], [-2.22, 0.02, 25.2], [-4.52, 4.28, 26.92], [-6.51, 6.7, 26.49], [-4.41, 0.26, 27.0], [-2.37, 6.68, 26.58], [-4.47, 6.78, 28.0], [-5.31, 0.29, 47.06], [-6.35, 5.99, 47.12], [-6.29, 6.27, 45.28], [-7.28, 7.81, 45.26], [-4.51, 6.88, 45.25], [-5.41, 0.18, 43.23], [-6.33, 5.98, 43.26], [-6.32, 6.28, 41.32], [-7.23, 7.81, 41.33], [-4.51, 6.9, 41.33], [-5.48, 0.18, 39.37], [-6.3, 5.98, 39.38], [-6.32, 6.28, 37.41], [-7.23, 7.81, 37.42], [-4.51, 6.9, 37.42], [-5.48, 0.18, 35.46], [-6.3, 5.98, 35.46], [-6.36, 6.24, 33.53], [-7.26, 7.81, 33.5], [-4.58, 6.92, 33.43], [-5.28, 8.9, 31.68], [-6.64, 6.01, 31.4], [-6.7, 6.45, 29.38], [-7.47, 8.08, 29.26], [-4.83, 6.96, 29.8], [-3.53, 5.65, 47.06], [-4.56, 2.41, 47.12], [-4.5, 2.7, 45.28], [-5.5, 4.23, 45.26], [-2.72, 3.3, 45.25], [-3.62, 5.54, 43.23], [-4.54, 2.41, 43.26], [-4.53, 2.71, 41.32], [-5.44, 4.23, 41.33], [-2.73, 3.32, 41.33], [-3.69, 5.54, 39.37], [-4.51, 2.41, 39.38], [-4.53, 2.71, 37.41], [-5.44, 4.23, 37.42], [-2.73, 3.32, 37.42], [-3.69, 5.54, 35.46], [-4.51, 2.41, 35.46], [-4.49, 2.69, 33.53], [-5.44, 4.25, 33.45], [-2.7, 3.37, 33.52], [-3.86, 5.43, 31.33], [-4.39, 2.37, 31.6], [-4.3, 2.44, 29.73], [-5.03, 3.96, 29.05], [-2.59, 3.29, 29.89], [-1.74, 2.07, 47.06], [-2.77, 7.77, 47.12], [-2.71, 8.06, 45.28], [-3.71, 0.66, 45.26], [-0.94, 8.66, 45.25], [-1.84, 1.96, 43.23], [-2.76, 7.77, 43.26], [-2.75, 8.07, 41.32], [-3.65, 0.66, 41.33], [-0.94, 8.68, 41.33], [-1.91, 1.96, 39.37], [-2.72, 7.77, 39.38], [-2.75, 8.07, 37.41], [-3.65, 0.66, 37.42], [-0.94, 8.68, 37.42], [-1.91, 1.96, 35.46], [-2.72, 7.77, 35.46], [-2.75, 8.03, 33.53], [-3.67, 0.67, 33.56], [-0.98, 8.69, 33.53], [-1.69, 1.78, 31.63], [-2.83, 7.99, 31.5], [-2.68, 7.91, 29.58], [-3.77, 0.65, 29.17], [-1.11, 8.7, 29.24], [-8.88, 7.43, 47.06], [-0.99, 4.2, 47.12], [-0.93, 4.48, 45.28], [-1.93, 6.02, 45.26], [-8.08, 5.09, 45.25], [-0.05, 7.32, 43.23], [-0.97, 4.19, 43.26], [-0.96, 4.5, 41.32], [-1.87, 6.02, 41.33], [-8.09, 5.11, 41.33], [-0.12, 7.32, 39.37], [-0.94, 4.2, 39.38], [-0.96, 4.5, 37.41], [-1.87, 6.02, 37.42], [-8.09, 5.11, 37.42], [-0.12, 7.32, 35.46], [-0.94, 4.2, 35.46], [-1.0, 4.5, 33.57], [-1.87, 6.08, 33.47], [-8.08, 5.12, 33.59], [-0.09, 7.23, 31.66], [-0.74, 4.33, 31.64], [-1.06, 4.41, 29.84], [-2.01, 6.02, 29.85], [-8.31, 5.23, 29.12], [-7.1, 3.86, 47.06], [-8.13, 0.63, 47.12], [-8.07, 0.91, 45.28], [-0.14, 2.45, 45.26], [-6.3, 1.52, 45.25], [-7.19, 3.75, 43.23], [-8.11, 0.62, 43.26], [-8.11, 0.92, 41.32], [-0.08, 2.45, 41.33], [-6.3, 1.54, 41.33], [-7.27, 3.75, 39.37], [-8.08, 0.62, 39.38], [-8.11, 0.92, 37.41], [-0.08, 2.45, 37.42], [-6.3, 1.54, 37.42], [-7.27, 3.75, 35.46], [-8.08, 0.62, 35.46], [-8.06, 0.9, 33.55], [-0.05, 2.46, 33.48], [-6.3, 1.56, 33.49], [-7.21, 3.74, 31.65], [-8.19, 0.56, 31.6], [-7.8, 1.01, 29.8], [-8.92, 2.56, 29.87], [-6.17, 1.62, 29.93]], "relaxed_positions_A": [[-2.23, 4.47, 6.64], [-0.09, 0.0, 7.82], [-2.24, 2.24, 7.77], [-8.85, 4.47, 7.82], [-6.7, 2.23, 7.77], [-8.93, 6.7, 9.39], [-0.0, 2.24, 9.39], [-2.23, 6.69, 10.95], [-8.93, 4.47, 10.95], [-2.24, 2.24, 10.95], [-0.01, 0.0, 10.95], [-2.23, 4.47, 12.52], [-6.7, 4.47, 12.52], [0.0, 0.0, 14.1], [-2.23, 2.23, 14.1], [0.0, 4.47, 14.1], [-2.23, 6.7, 14.1], [0.0, 6.7, 15.68], [0.0, 2.23, 15.68], [-6.7, 2.23, 17.25], [0.0, 4.47, 17.25], [-2.23, 2.23, 17.25], [0.0, 0.0, 17.25], [-2.23, 4.47, 18.83], [-6.7, 4.47, 18.83], [0.0, 0.0, 20.41], [-2.23, 2.23, 20.41], [0.0, 4.47, 20.41], [-6.7, 2.23, 20.41], [-8.93, 6.7, 21.99], [-8.93, 2.23, 21.99], [-6.71, 2.23, 23.54], [-0.01, 4.49, 23.61], [-6.7, 6.71, 23.5], [0.0, 8.93, 23.66], [-2.23, 4.5, 25.13], [-6.69, 4.46, 25.13], [-0.08, 8.68, 27.12], [-2.11, 2.36, 26.61], [-8.78, 4.73, 26.89], [-6.85, 2.15, 26.65], [-0.08, 2.37, 28.04], [-6.7, 0.0, 6.64], [-4.55, 4.47, 7.82], [-6.7, 6.71, 7.77], [-4.38, 0.0, 7.82], [-2.24, 6.69, 7.77], [-4.47, 2.24, 9.39], [-4.47, 6.7, 9.39], [-6.7, 2.23, 10.95], [-4.46, 8.93, 10.95], [-6.7, 6.71, 10.95], [-4.48, 4.47, 10.95], [-6.7, 0.0, 12.52], [-2.23, 0.0, 12.52], [-4.47, 4.47, 14.1], [-6.7, 6.7, 14.1], [-4.47, 0.0, 14.1], [-6.7, 2.23, 14.1], [-4.47, 2.23, 15.68], [-4.47, 6.7, 15.68], [-2.23, 6.7, 17.25], [-4.47, 0.0, 17.25], [-6.7, 6.7, 17.25], [-4.47, 4.47, 17.25], [-6.7, 0.0, 18.83], [-2.23, 0.0, 18.83], [-4.47, 4.47, 20.41], [-6.7, 6.7, 20.41], [-4.47, 0.0, 20.41], [-2.23, 6.7, 20.41], [-4.47, 2.23, 21.99], [-4.47, 6.7, 21.99], [-2.24, 6.74, 23.53], [-4.47, 0.03, 23.63], [-2.23, 2.24, 23.54], [-4.46, 4.46, 23.6], [-6.71, 8.95, 25.18], [-2.22, 0.04, 25.21], [-4.55, 4.3, 26.91], [-6.51, 6.73, 26.51], [-4.38, 0.26, 26.96], [-2.36, 6.7, 26.6], [-4.47, 6.79, 28.01], [-5.3, 0.26, 47.06], [-6.33, 5.96, 47.12], [-6.27, 6.24, 45.27], [-7.27, 7.78, 45.25], [-4.5, 6.85, 45.24], [-5.4, 0.15, 43.23], [-6.32, 5.95, 43.26], [-6.31, 6.26, 41.32], [-7.22, 7.78, 41.33], [-4.5, 6.87, 41.33], [-5.47, 0.15, 39.37], [-6.28, 5.96, 39.37], [-6.31, 6.26, 37.41], [-7.22, 7.78, 37.42], [-4.5, 6.87, 37.42], [-5.47, 0.15, 35.46], [-6.28, 5.96, 35.46], [-6.34, 6.23, 33.48], [-7.25, 7.79, 33.51], [-4.56, 6.9, 33.43], [-5.26, 8.88, 31.61], [-6.62, 6.01, 31.44], [-6.68, 6.43, 29.38], [-7.43, 8.06, 29.29], [-4.82, 6.93, 29.79], [-3.51, 5.62, 47.06], [-4.55, 2.39, 47.12], [-4.49, 2.67, 45.27], [-5.49, 4.21, 45.25], [-2.71, 3.28, 45.24], [-3.61, 5.51, 43.23], [-4.53, 2.38, 43.26], [-4.52, 2.68, 41.32], [-5.43, 4.21, 41.33], [-2.71, 3.3, 41.33], [-3.68, 5.51, 39.37], [-4.5, 2.38, 39.37], [-4.52, 2.68, 37.41], [-5.43, 4.21, 37.42], [-2.71, 3.3, 37.42], [-3.68, 5.51, 35.46], [-4.5, 2.38, 35.46], [-4.49, 2.66, 33.5], [-5.42, 4.21, 33.44], [-2.68, 3.33, 33.51], [-3.84, 5.36, 31.25], [-4.37, 2.31, 31.57], [-4.34, 2.45, 29.66], [-5.04, 4.03, 29.11], [-2.61, 3.28, 29.88], [-1.73, 2.05, 47.06], [-2.76, 7.75, 47.12], [-2.7, 8.03, 45.27], [-3.7, 0.64, 45.25], [-0.92, 8.64, 45.24], [-1.82, 1.94, 43.23], [-2.74, 7.74, 43.26], [-2.74, 8.04, 41.32], [-3.64, 0.64, 41.33], [-0.93, 8.66, 41.33], [-1.89, 1.94, 39.37], [-2.71, 7.74, 39.37], [-2.74, 8.04, 37.41], [-3.64, 0.64, 37.42], [-0.93, 8.66, 37.42], [-1.89, 1.94, 35.46], [-2.71, 7.74, 35.46], [-2.73, 8.01, 33.51], [-3.65, 0.64, 33.56], [-0.96, 8.66, 33.55], [-1.75, 1.77, 31.62], [-2.76, 8.0, 31.49], [-2.63, 7.94, 29.57], [-3.75, 0.58, 29.18], [-1.05, 8.74, 29.24], [-8.87, 7.41, 47.06], [-0.98, 4.17, 47.12], [-0.91, 4.46, 45.27], [-1.91, 5.99, 45.25], [-8.07, 5.06, 45.24], [-0.04, 7.3, 43.23], [-0.96, 4.17, 43.26], [-0.95, 4.47, 41.32], [-1.86, 5.99, 41.33], [-8.07, 5.08, 41.33], [-0.11, 7.3, 39.37], [-0.93, 4.17, 39.37], [-0.95, 4.47, 37.41], [-1.86, 5.99, 37.42], [-8.07, 5.08, 37.42], [-0.11, 7.3, 35.46], [-0.93, 4.17, 35.46], [-0.98, 4.48, 33.55], [-1.85, 6.06, 33.46], [-8.08, 5.11, 33.61], [-0.1, 7.17, 31.65], [-0.73, 4.33, 31.64], [-1.05, 4.38, 29.81], [-2.0, 6.0, 29.82], [-8.28, 5.18, 29.19], [-7.09, 3.83, 47.06], [-8.12, 0.6, 47.12], [-8.06, 0.88, 45.27], [-0.13, 2.42, 45.25], [-6.28, 1.49, 45.24], [-7.18, 3.72, 43.23], [-8.1, 0.59, 43.26], [-8.09, 0.9, 41.32], [-0.07, 2.42, 41.33], [-6.29, 1.51, 41.33], [-7.25, 3.72, 39.37], [-8.07, 0.6, 39.37], [-8.09, 0.9, 37.41], [-0.07, 2.42, 37.42], [-6.29, 1.51, 37.42], [-7.25, 3.72, 35.46], [-8.07, 0.6, 35.46], [-8.05, 0.89, 33.54], [-0.03, 2.44, 33.48], [-6.29, 1.53, 33.5], [-7.24, 3.71, 31.59], [-8.18, 0.53, 31.62], [-7.83, 0.97, 29.84], [-8.92, 2.53, 29.89], [-6.2, 1.61, 29.91]], "largest_force_eV_per_A": 0.071}, "notes_on_the_results": {"warnings": ["The slab of TbNiSb carries a field, by which its levels are put 0.14 eV higher at the interface than in its middle. The values are less sure for that.", "TbNiSb's bare levels, and so the dipole, are those of its partly filled plane, and may be far from a real surface's. So may the line-up, where the crystals hardly bond.", "The slab of PbTiO₃ carries a field, by which its levels are put 0.13 eV lower at the interface than in its middle. The values are less sure for that.", "In r²SCAN's narrower gaps the two crystals' bands overlap, so charge that passes between them may make the offsets too small.", "The crystals have begun to react or mix, and the values include that. These atoms have lost at least half of their shortest bonds to their own crystal, and are bonded to the other: 1 O of PbTiO₃ (from Ti to Tb)."]}, "run_times": ["structure search with the learned potential PET-MAD and D3 (209 atoms): 547 s on 16 vCPUs (AMD EPYC).", "r²SCAN+rVV10 potentials and edges of a bulk crystal in our DFT code, 2 runs (3 to 5 atoms): 4 to 6 s each on 16 vCPUs (AMD EPYC).", "HSE06 band edges of a bulk crystal in our DFT code (3 atoms): 18 s on 16 vCPUs (AMD EPYC).", "HSE06 band edges of a bulk crystal in our DFT code (5 atoms): 10 s on 16 vCPUs (AMD EPYC).", "r²SCAN+rVV10 relaxation of a slab in our DFT code, 5 runs (84 to 209 atoms): 58 to 1,250 s each on 16 vCPUs (Intel Xeon).", "r²SCAN+rVV10 single point of a slab in our DFT code, 2 runs (209 atoms): 415 to 463 s each on 60 vCPUs (Intel Xeon).", "r²SCAN+rVV10 single point of a slab in our DFT code, 3 runs (84 to 125 atoms): 189 to 377 s each on 16 vCPUs (Intel Xeon)."]}